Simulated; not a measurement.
{"series": "Selective deposition: Mo(CO)₆ [hexacarbonylmolybdenum] on a layer of benzaldehyde on each surface", "what_changes": "the surface", "about": "These values are gathered from the members' own records, and the series may have further members that aren't given here. A pair of members is compared in the methods that have both. The methods disagree on it if two put it in opposite orders, each by more than any stated margin, and it's otherwise too close to tell if one is within that margin. Signs are counted likewise. A percentage is null where the mean size is within the margin. Agreement between methods doesn't show that they're right.", "quantities": [{"quantity": "the whole precursor's adsorption energy on the full layer, in eV", "methods_and_checks": ["Plane-wave PAW DFT on slabs in the DFT code. Learned potentials proposed the structures, r²SCAN+rVV10 converged them, and any other method is a single point on those. Energies have no zero-point terms. Each member has the fastest of its searched reactions, by transition-state theory at 250 °C and 10 Pa, so the sort can change along the series. A product can fall back until its by-product leaves, or until a further step uses it up, which is assumed to take a second. An H atom that splits off an arriving molecule on a metal is assumed not to return. The layer is one packing in a small periodic cell, on an ideal slab, and a missing molecule repeats in every cell. A real layer has a range of gaps, and boundaries and dirt, and can spread aside to make room. A co-reactant can also change it, as by hydrolysing a silane's remaining ligands. So these numbers don't say whether a real film grows. No barrier in a layer has been checked against a measurement. Forty cases on layers were searched again, from another seed and with twice the effort. In r²SCAN+rVV10, 76 bound states moved by 0.06 eV on average (5% of the binding), and three were lower by 0.2 to 0.9 eV. 126 reactions' tops moved by 0.15 eV (13% of their mean distance from the gas's level): 12 were lower by 0.2 to 1.3 eV, and 14 higher by 0.2 to 1.0. So the fastest rate at 250 °C moved over a hundredfold on 17 of 75 faces. Both searches share their potentials and their rules for sites, and can miss the same path. These are calculated steps on ideal slabs, and no forecast of whether or where a film grows, even where the methods agree. A rule that we built on such steps called 22 of 50 published cases of selective deposition rightly (44%), where always saying “no selectivity” gets 25."], "members": [{"member": "bare Mo(110)", "r²SCAN+rVV10": -0.79, "rev-vdW-DF2": -0.54, "optB88-vdW": -0.74}, {"member": "bare TiN(100)", "r²SCAN+rVV10": -0.77, "rev-vdW-DF2": -0.59, "optB88-vdW": -0.86}, {"member": "bare W(110)", "r²SCAN+rVV10": -0.68, "rev-vdW-DF2": -0.37, "optB88-vdW": -0.5}], "agreement": {"margin": 0.1, "all methods": {"on_each_member's_sign": {"agree": 3, "disagree": 0}, "on_each_pair's_order": {"agree": 1, "disagree": 0, "too_close_to_tell": 2}}, "rev-vdW-DF2 against r²SCAN+rVV10": {"on_each_member's_sign": {"agree": 3, "disagree": 0}, "on_each_pair's_order": {"agree": 1, "disagree": 0, "too_close_to_tell": 2}, "mean_difference": 0.247, "mean_absolute_difference_as_percent_of_the_mean_size": 33.0, "mean_absolute_difference_in_changes_between_members_as_percent_of_their_mean_size": null}, "optB88-vdW against r²SCAN+rVV10": {"on_each_member's_sign": {"agree": 3, "disagree": 0}, "on_each_pair's_order": {"agree": 1, "disagree": 0, "too_close_to_tell": 2}, "mean_difference": 0.0467, "mean_absolute_difference_as_percent_of_the_mean_size": 14.3, "mean_absolute_difference_in_changes_between_members_as_percent_of_their_mean_size": null}}}, {"quantity": "the whole precursor's adsorption energy on the layer with one molecule missing, in eV", "methods_and_checks": ["Plane-wave PAW DFT on slabs in the DFT code. Learned potentials proposed the structures, r²SCAN+rVV10 converged them, and any other method is a single point on those. Energies have no zero-point terms. Each member has the fastest of its searched reactions, by transition-state theory at 250 °C and 10 Pa, so the sort can change along the series. A product can fall back until its by-product leaves, or until a further step uses it up, which is assumed to take a second. An H atom that splits off an arriving molecule on a metal is assumed not to return. The layer is one packing in a small periodic cell, on an ideal slab, and a missing molecule repeats in every cell. A real layer has a range of gaps, and boundaries and dirt, and can spread aside to make room. A co-reactant can also change it, as by hydrolysing a silane's remaining ligands. So these numbers don't say whether a real film grows. No barrier in a layer has been checked against a measurement. Forty cases on layers were searched again, from another seed and with twice the effort. In r²SCAN+rVV10, 76 bound states moved by 0.06 eV on average (5% of the binding), and three were lower by 0.2 to 0.9 eV. 126 reactions' tops moved by 0.15 eV (13% of their mean distance from the gas's level): 12 were lower by 0.2 to 1.3 eV, and 14 higher by 0.2 to 1.0. So the fastest rate at 250 °C moved over a hundredfold on 17 of 75 faces. Both searches share their potentials and their rules for sites, and can miss the same path. These are calculated steps on ideal slabs, and no forecast of whether or where a film grows, even where the methods agree. A rule that we built on such steps called 22 of 50 published cases of selective deposition rightly (44%), where always saying “no selectivity” gets 25."], "members": [{"member": "bare Mo(110)", "r²SCAN+rVV10": -5.12, "rev-vdW-DF2": -4.49, "optB88-vdW": -4.23}, {"member": "bare TiN(100)", "r²SCAN+rVV10": -1.41, "rev-vdW-DF2": -0.93, "optB88-vdW": -1.26}, {"member": "bare W(110)", "r²SCAN+rVV10": -5.4, "rev-vdW-DF2": -4.74, "optB88-vdW": -4.43}], "agreement": {"margin": 0.1, "all methods": {"on_each_member's_sign": {"agree": 3, "disagree": 0}, "on_each_pair's_order": {"agree": 3, "disagree": 0}}, "rev-vdW-DF2 against r²SCAN+rVV10": {"on_each_member's_sign": {"agree": 3, "disagree": 0}, "on_each_pair's_order": {"agree": 3, "disagree": 0}, "mean_difference": 0.59, "mean_absolute_difference_as_percent_of_the_mean_size": 14.8, "mean_absolute_difference_in_changes_between_members_as_percent_of_their_mean_size": 4.5}, "optB88-vdW against r²SCAN+rVV10": {"on_each_member's_sign": {"agree": 3, "disagree": 0}, "on_each_pair's_order": {"agree": 3, "disagree": 0}, "mean_difference": 0.67, "mean_absolute_difference_as_percent_of_the_mean_size": 16.8, "mean_absolute_difference_in_changes_between_members_as_percent_of_their_mean_size": 20.6}}}]}